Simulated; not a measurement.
{"material": "Fm-3m ScN(100) on P-1 In₄Sn₃O₁₂(01-1)", "family": "junctions of semiconductors and insulators", "design": {"substrate": "In4Sn3O12", "film": "ScN", "fit": 1}, "method": "One abrupt interface between two stoichiometric slabs in vacuum, at 0 K, with the film strained to the substrate. Indices are on the axes of each space group's standard setting. Each crystal was relaxed beforehand in r²SCAN+rVV10 in VASP. The learned potential PET-MAD ranked its faces and endings, and with D3 chose the arrangement, and but for magnetic metals and some other magnets set the film's thinning and inner displacements and each slab's far face, which DFT holds as they are. r²SCAN+rVV10 in our DFT code (PAW, 480 eV, dipole correction) relaxed up to 6 Å on each side of the interface, and the same atoms of each slab alone, for up to three pairs of endings. The values are those of the pair with the highest work of separation less the cost of its two cuts, which is the potential's less what the bare slabs gain in DFT. Band edges are those of the unstrained bulk crystals in HSE06, plus any spin–orbit shift from r²SCAN in VASP, lined up by the atoms' potentials in each slab's middle, and followed to the interface along any field there.", "check_against_measurements": {"summary": "The valence offsets were compared with published measurements on 103 pairs, whatever face was measured, and the conduction offsets on 40, many of them derived from measured gaps. They were 0.91 and 0.93 eV off (root mean square). Half of the valence offsets were within 0.38 eV, but 19 missed by over 1 eV, and the worst by 3.9 eV. Sorted afterwards, those with a face that is said to be made neutral by a partly filled plane, or with a warning of a field, did no better than predicting no change, and those with a gap of over 6 eV were about 1.2 eV off. The work and the dipole are unchecked. About a fifth of the library was added after this comparison: most of its magnets, ordered alloys and semimetals, every crystal of over 24 atoms, and those with Pr, Nd or a noble gas.", "properties": {"valence offset": {"bar": "missed, with a mean error in a change of 0.92 eV, against a bar of 0.35 and 1.76 for predicting no change", "least_change_taken_as_resolved": "0.95 eV"}, "conduction offset": {"bar": "missed, with a mean error in a change of 0.70 eV, against a bar of 0.35 and 1.42 for predicting no change", "least_change_taken_as_resolved": "0.95 eV"}}}, "known_limit": "Our DFT code often warns that a k-mesh, which is shifted off Γ, lacks the crystal's symmetry. For 107 bulk crystals with that warning, the HSE06 gaps were within 0.1 eV of VASP's. Its effect on the slabs is untested.", "warnings": ["Only those faces of In₄Sn₃O₁₂ that have small cells were tried, so it may have one of lower energy.", "In₄Sn₃O₁₂ is an ordered cell, which stands for a crystal whose mixed atoms are usually disordered.", "Nothing tests how far the two crystals would react in time, or whether this interface could be grown. Other faces, endings or oxygen contents can give very different values."], "caution": "Some of these results are doubtful; see the notes after them.", "substrate": {"formula": "In4Sn3O12", "space_group": "P-1", "lattice_lengths_A": [6.178, 6.266, 12.492], "face": "(01-1)", "cells_in_the_ending": 1, "outer_planes_before_relaxing": "O₄, O₂ at 0.6 Å, InSn₃ at 0.9 Å, In₃O at 1.2 Å", "on_the_relaxed_bare_face": "each element's outermost atom lies at a depth of 0.0 Å for O, 0.8 Å for In and 1.0 Å for Sn", "hse06_gap_eV": 2.78, "r2scan_rvv10_gap_without_spin_orbit_coupling_eV": 1.78, "spin_orbit_coupling_included": true, "bare_ionisation_energy_eV": 8.22, "bare_electron_affinity_eV": 5.44}, "film": {"formula": "ScN", "space_group": "Fm-3m", "lattice_lengths_A": [4.503, 4.503, 4.503], "face": "(100)", "cells_in_the_ending": 1, "outer_planes_before_relaxing": "ScN, ScN at 2.3 Å", "on_the_relaxed_bare_face": "each element's outermost atom lies at a depth of 0.0 Å for N and 0.0 Å for Sc", "note": "The lattice lengths are the unstrained crystal's, and the bare levels the strained film's.", "hse06_gap_eV": 0.92, "r2scan_rvv10_gap_without_spin_orbit_coupling_eV": 0.32, "spin_orbit_coupling_included": false, "bare_ionisation_energy_eV": 4.01, "bare_electron_affinity_eV": 3.09}, "fit": "8 cells of ScN(100) on 1 of In₄Sn₃O₁₂(01-1), with [01-1] along [100], in 78.2 Å² and 312 atoms; the film is strained by −0.7% and −3.0% in the plane and +1.1% along its normal", "values": {"valence_offset_eV": 3.08, "conduction_offset_eV": 1.22, "work_of_separation_J_per_m2": 1.38, "shortest_distance_across_A": 2.13, "interface_dipole_eV": -1.13, "alignment": "a broken gap (type III), with the lower conduction edge in In₄Sn₃O₁₂ and the higher valence edge in ScN"}, "standard_errors": {"work_of_separation_J_per_m2": 0.05, "valence_offset_eV": 0.2, "conduction_offset_eV": 0.2, "interface_dipole_eV": 0.2, "shortest_distance_across_A": 0.01}, "definitions": {"valence_offset_eV": "The film's valence edge less the substrate's.", "conduction_offset_eV": "The film's conduction edge less the substrate's.", "work_of_separation_J_per_m2": "The energy to part the interface into two relaxed slabs, with the film still strained.", "shortest_distance_across_A": "The shortest distance between an atom of the substrate and one of the film.", "interface_dipole_eV": "How far joining raises the film's levels against the substrate's, from where a common vacuum level puts them.", "standard_errors": "Rough allowances for tied endings, a field in a slab, charge in r²SCAN's bands or a semimetal's gap on the k-mesh. They aren't statistical, and leave out the method's own error."}, "search": ["the learned potential PET-MAD, with D3's dispersion, relaxed 32 placings of 2 pairs of endings, and has a work of separation of 1.72 J/m² for this one", "In₄Sn₃O₁₂ ends, before relaxing and in one cell of its face, in O₄, O₂ at 0.6 Å, InSn₃ at 0.9 Å, In₃O at 1.2 Å", "ScN ends, before relaxing and in one cell of its face, in ScN, ScN at 2.3 Å"], "other_endings": ["in the same DFT with In₄Sn₃O₁₂ ending in O₂, O₃ at 0.4 Å, In₃O at 0.9 Å, InSn₃ at 1.2 Å, which ranks 0.12 J/m² behind: valence offset +3.08 eV, conduction offset +1.22 eV, dipole −1.06 eV and work of separation 1.29 J/m², with a bare ionisation energy of 8.14 eV for In₄Sn₃O₁₂ and Sc–O nearest across (its joined cell's furthest atom, of O, moved 1.56 Å; less sure, for a field in a slab, charge in r²SCAN's own bands and a rearranged joined cell)", "another pair of endings ties with the first, in this ranking or in the potential's alone, so its values could have come first"], "bonding": "shortest distance across 2.13 Å (Sc–O, the film's atom first); contacts within 1.17 times their covalent radii and 0.7 Å of both atoms' shortest: Sc–O 7.7 per nm² at 2.13–2.37 Å, N–Sn 1.3 per nm² at 2.23 Å, Sc–In 2.6 per nm² at 3.19–3.46 Å", "structure": {"cell_A": [[6.178, 0.0, 0.0], [-3.084, 12.652, 0.0], [0.0, 0.0, 60.48]], "symbols": "O O O O O O In Sn Sn Sn In In In O O O O O O O O O O O O In In In Sn Sn Sn In O O O O O O O O O O O O In Sn Sn Sn In In In O O O O O O O O O O O O In In In Sn Sn Sn In O O O O O O O O O O O O In Sn Sn Sn In In In O O O O O O O O O O O O In In In Sn Sn Sn In O O O O O O O O O O O O In Sn Sn Sn In In In O O O O O O O O O O O O In In In Sn Sn Sn In O O O O O O Sc N Sc N Sc N Sc N Sc N Sc N Sc N Sc N Sc N Sc N Sc N Sc N Sc N Sc N Sc N Sc N Sc N Sc N Sc N Sc N Sc N Sc N Sc N Sc N Sc N Sc N Sc N Sc N Sc N Sc N Sc N Sc N Sc N Sc N Sc N Sc N Sc N Sc N Sc N Sc N Sc N Sc N Sc N Sc N Sc N Sc N Sc N Sc N Sc N Sc N Sc N Sc N Sc N Sc N Sc N Sc N Sc N Sc N Sc N Sc N Sc N Sc N Sc N Sc N Sc N Sc N Sc N Sc N Sc N Sc N Sc N Sc N Sc N Sc N Sc N Sc N Sc N Sc N Sc N Sc N", "substrate_atoms": 152, "positions_from_the_learned_potential_A": [[-0.54, 9.84, 7.8], [2.55, 8.16, 8.0], [2.65, 11.39, 8.22], [-0.32, 6.12, 8.04], [-0.23, 3.13, 8.27], [2.62, 4.43, 8.31], [-1.49, 8.03, 8.59], [-1.58, 11.31, 8.83], [4.68, 4.65, 8.81], [1.66, 2.68, 8.84], [1.66, 6.46, 8.86], [5.01, 0.62, 8.93], [1.42, 9.78, 8.87], [1.01, 0.75, 8.68], [3.59, 2.14, 9.28], [0.28, 11.83, 9.45], [3.77, 6.38, 9.64], [-2.11, 9.63, 9.89], [0.41, 8.1, 9.86], [4.87, 4.27, 10.79], [1.38, 2.7, 10.85], [1.46, 5.96, 11.03], [5.05, 0.69, 11.09], [1.71, 10.18, 11.16], [-1.81, 11.83, 11.33], [3.82, 2.56, 11.5], [0.4, 11.73, 11.62], [3.54, 6.0, 11.74], [3.61, 9.85, 11.81], [0.72, 7.9, 11.85], [0.68, 1.05, 11.94], [0.52, 4.42, 12.03], [2.8, 7.98, 12.17], [-0.61, 9.43, 12.36], [-0.72, 6.42, 12.51], [2.7, 1.1, 12.56], [2.88, 4.14, 12.68], [-0.46, 2.64, 12.78], [0.62, 11.61, 13.73], [3.42, 10.1, 13.83], [0.54, 0.47, 13.94], [0.84, 7.83, 14.0], [0.72, 4.87, 14.17], [3.47, 6.27, 14.4], [-0.4, 9.86, 14.5], [2.54, 0.57, 14.6], [-0.62, 6.39, 14.63], [2.65, 4.39, 14.71], [2.73, 8.27, 14.8], [-0.27, 2.49, 14.86], [2.48, 11.67, 14.97], [1.9, 2.48, 15.04], [4.56, 4.04, 15.32], [4.38, 0.96, 15.37], [-1.37, 8.28, 15.45], [-1.15, 11.54, 15.68], [1.44, 9.92, 15.78], [-0.31, 6.17, 16.64], [2.28, 4.56, 16.73], [2.5, 7.82, 16.96], [-0.16, 2.48, 17.04], [2.75, 12.05, 17.09], [2.31, 0.96, 17.37], [4.83, 4.43, 17.45], [4.49, 0.95, 17.55], [-1.59, 7.83, 17.61], [-1.52, 11.71, 17.7], [1.75, 9.7, 17.78], [1.67, 2.87, 17.81], [1.53, 6.24, 17.92], [-2.34, 9.83, 18.01], [0.42, 11.22, 18.24], [0.3, 8.26, 18.41], [3.68, 2.97, 18.47], [3.89, 5.99, 18.59], [0.52, 4.49, 18.68], [4.71, 0.8, 19.63], [-1.75, 11.94, 19.73], [1.55, 2.31, 19.84], [1.85, 9.67, 19.9], [1.73, 6.72, 20.08], [-1.7, 8.11, 20.31], [0.61, 11.7, 20.4], [3.56, 2.41, 20.51], [0.39, 8.24, 20.53], [3.66, 6.23, 20.62], [-2.44, 10.11, 20.71], [0.74, 4.33, 20.76], [0.39, 0.86, 20.87], [2.91, 4.32, 20.94], [-0.6, 5.89, 21.23], [5.39, 2.8, 21.27], [-0.36, 10.12, 21.35], [2.94, 0.73, 21.58], [2.45, 11.76, 21.68], [0.7, 8.02, 22.54], [3.29, 6.4, 22.64], [3.52, 9.66, 22.86], [0.85, 4.32, 22.94], [0.67, 1.24, 22.99], [3.33, 2.81, 23.27], [-0.33, 6.27, 23.35], [-0.68, 2.8, 23.45], [-0.58, 9.67, 23.51], [2.58, 0.9, 23.6], [2.76, 11.54, 23.68], [2.68, 4.72, 23.71], [2.54, 8.08, 23.82], [-1.33, 11.67, 23.91], [4.51, 0.41, 24.14], [1.31, 10.11, 24.32], [4.69, 4.82, 24.37], [-1.28, 7.83, 24.49], [1.53, 6.33, 24.58], [-0.5, 2.65, 25.58], [2.39, 1.18, 25.66], [2.55, 4.18, 25.81], [2.86, 11.52, 25.8], [2.74, 8.5, 25.99], [-0.63, 9.94, 26.17], [4.68, 0.92, 26.29], [4.57, 4.2, 26.41], [1.44, 10.08, 26.39], [-1.48, 8.08, 26.46], [-1.38, 11.94, 26.45], [1.71, 6.11, 26.64], [1.47, 2.71, 26.94], [3.97, 6.09, 27.12], [0.37, 7.61, 27.14], [0.18, 4.54, 27.32], [0.68, 12.01, 27.29], [3.83, 2.62, 27.69], [0.35, 1.02, 27.56], [1.63, 9.81, 28.37], [-1.83, 8.31, 28.42], [-1.72, 11.43, 28.52], [1.89, 5.99, 28.79], [1.65, 3.14, 29.23], [4.45, 4.52, 29.79], [0.55, 8.22, 29.21], [0.37, 4.76, 29.48], [0.41, 11.53, 29.34], [3.55, 2.63, 29.8], [0.52, 0.38, 29.45], [3.74, 6.52, 29.31], [3.54, 9.79, 29.62], [2.46, 0.74, 30.07], [5.26, 1.54, 30.17], [2.37, 11.48, 30.25], [-0.61, 6.79, 30.19], [-0.55, 9.93, 30.31], [2.5, 7.95, 30.28], [0.68, 9.11, 52.65], [-0.86, 7.53, 52.68], [-0.86, 7.53, 50.46], [0.68, 9.12, 50.47], [0.68, 9.12, 48.22], [-0.86, 7.54, 48.22], [-0.86, 7.54, 45.95], [0.68, 9.12, 45.95], [0.68, 9.12, 43.67], [-0.86, 7.54, 43.67], [-0.86, 7.54, 41.4], [0.68, 9.12, 41.4], [0.68, 9.12, 39.12], [-0.86, 7.54, 39.12], [-0.86, 7.54, 36.88], [0.69, 9.12, 36.92], [0.7, 9.11, 34.64], [-0.85, 7.52, 34.65], [-0.83, 7.52, 32.34], [0.74, 9.08, 32.56], [3.77, 9.11, 52.65], [2.23, 7.53, 52.68], [2.23, 7.53, 50.46], [3.77, 9.12, 50.47], [3.77, 9.12, 48.22], [2.23, 7.54, 48.22], [2.23, 7.54, 45.95], [3.77, 9.12, 45.95], [3.77, 9.12, 43.67], [2.23, 7.54, 43.67], [2.23, 7.54, 41.4], [3.77, 9.12, 41.4], [3.77, 9.12, 39.12], [2.23, 7.54, 39.12], [2.23, 7.54, 36.88], [3.78, 9.12, 36.91], [3.78, 9.12, 34.62], [2.23, 7.53, 34.68], [2.25, 7.58, 32.35], [3.8, 9.16, 32.48], [0.68, 12.28, 52.65], [-0.86, 10.7, 52.68], [-0.86, 10.7, 50.46], [0.68, 12.28, 50.47], [0.68, 12.28, 48.22], [-0.86, 10.7, 48.22], [-0.86, 10.7, 45.95], [0.68, 12.28, 45.95], [0.68, 12.28, 43.67], [-0.86, 10.7, 43.67], [-0.86, 10.7, 41.4], [0.68, 12.28, 41.4], [0.68, 12.28, 39.12], [-0.86, 10.7, 39.12], [-0.86, 10.7, 36.87], [0.69, 12.29, 36.91], [0.69, 12.28, 34.63], [-0.86, 10.69, 34.68], [-0.81, 10.62, 32.36], [0.68, 12.26, 32.52], [-2.41, 12.28, 52.65], [2.23, 10.7, 52.68], [2.23, 10.7, 50.46], [-2.41, 12.28, 50.47], [-2.41, 12.28, 48.22], [2.23, 10.7, 48.22], [2.23, 10.7, 45.95], [-2.41, 12.28, 45.95], [-2.41, 12.28, 43.67], [2.23, 10.7, 43.67], [2.23, 10.7, 41.4], [-2.41, 12.28, 41.4], [-2.41, 12.28, 39.12], [2.23, 10.7, 39.12], [2.23, 10.7, 36.88], [-2.4, 12.29, 36.9], [-2.4, 12.27, 34.62], [2.25, 10.72, 34.66], [2.23, 10.74, 32.4], [-2.38, 12.31, 32.46], [3.77, 2.79, 52.65], [2.22, 1.21, 52.68], [2.23, 1.21, 50.46], [3.77, 2.79, 50.47], [3.77, 2.79, 48.22], [2.22, 1.21, 48.22], [2.22, 1.21, 45.95], [3.77, 2.79, 45.95], [3.77, 2.79, 43.67], [2.22, 1.21, 43.67], [2.22, 1.21, 41.4], [3.77, 2.79, 41.4], [3.77, 2.79, 39.12], [2.22, 1.21, 39.12], [2.22, 1.2, 36.88], [3.76, 2.79, 36.87], [3.76, 2.77, 34.68], [2.23, 1.22, 34.64], [2.22, 1.13, 32.35], [3.68, 2.8, 32.08], [0.68, 2.79, 52.65], [5.31, 1.21, 52.68], [5.31, 1.21, 50.46], [0.68, 2.79, 50.47], [0.68, 2.79, 48.22], [5.31, 1.21, 48.22], [5.31, 1.21, 45.95], [0.68, 2.79, 45.95], [0.68, 2.79, 43.67], [5.31, 1.21, 43.67], [5.31, 1.21, 41.4], [0.68, 2.79, 41.4], [0.68, 2.79, 39.12], [5.31, 1.21, 39.12], [5.32, 1.2, 36.87], [0.68, 2.79, 36.9], [0.66, 2.77, 34.6], [5.29, 1.23, 34.64], [5.31, 1.2, 32.3], [0.64, 2.81, 32.46], [3.77, 5.95, 52.65], [2.22, 4.37, 52.68], [2.23, 4.37, 50.46], [3.77, 5.95, 50.47], [3.77, 5.95, 48.22], [2.22, 4.37, 48.22], [2.22, 4.37, 45.95], [3.77, 5.95, 45.95], [3.77, 5.95, 43.67], [2.22, 4.37, 43.67], [2.22, 4.37, 41.4], [3.77, 5.95, 41.4], [3.77, 5.95, 39.12], [2.22, 4.37, 39.12], [2.22, 4.37, 36.88], [3.77, 5.95, 36.91], [3.77, 5.98, 34.62], [2.23, 4.35, 34.63], [2.18, 4.38, 32.47], [3.75, 5.96, 32.47], [0.68, 5.95, 52.65], [-0.86, 4.37, 52.68], [-0.86, 4.37, 50.46], [0.68, 5.95, 50.47], [0.68, 5.95, 48.22], [-0.86, 4.37, 48.22], [-0.86, 4.37, 45.95], [0.68, 5.95, 45.95], [0.68, 5.95, 43.67], [-0.86, 4.37, 43.67], [-0.86, 4.37, 41.4], [0.68, 5.95, 41.4], [0.68, 5.95, 39.12], [-0.86, 4.37, 39.12], [-0.86, 4.37, 36.87], [0.68, 5.94, 36.89], [0.68, 5.97, 34.63], [-0.9, 4.36, 34.61], [-0.9, 4.4, 32.4], [0.69, 5.9, 32.45]], "relaxed_positions_A": [[-0.54, 9.84, 7.8], [2.55, 8.16, 8.0], [2.65, 11.39, 8.22], [-0.32, 6.12, 8.04], [-0.23, 3.13, 8.27], [2.62, 4.43, 8.31], [-1.49, 8.03, 8.59], [-1.58, 11.31, 8.83], [4.68, 4.65, 8.81], [1.66, 2.68, 8.84], [1.66, 6.46, 8.86], [5.01, 0.62, 8.93], [1.42, 9.78, 8.87], [1.01, 0.75, 8.68], [3.59, 2.14, 9.28], [0.28, 11.83, 9.45], [3.77, 6.38, 9.64], [-2.11, 9.63, 9.89], [0.41, 8.1, 9.86], [4.87, 4.27, 10.79], [1.38, 2.7, 10.85], [1.46, 5.96, 11.03], [5.05, 0.69, 11.09], [1.71, 10.18, 11.16], [-1.81, 11.83, 11.33], [3.82, 2.56, 11.5], [0.4, 11.73, 11.62], [3.54, 6.0, 11.74], [3.61, 9.85, 11.81], [0.72, 7.9, 11.85], [0.68, 1.05, 11.94], [0.52, 4.42, 12.03], [2.8, 7.98, 12.17], [-0.61, 9.43, 12.36], [-0.72, 6.42, 12.51], [2.7, 1.1, 12.56], [2.88, 4.14, 12.68], [-0.46, 2.64, 12.78], [0.62, 11.61, 13.73], [3.42, 10.1, 13.83], [0.54, 0.47, 13.94], [0.84, 7.83, 14.0], [0.72, 4.87, 14.17], [3.47, 6.27, 14.4], [-0.4, 9.86, 14.5], [2.54, 0.57, 14.6], [-0.62, 6.39, 14.63], [2.65, 4.39, 14.71], [2.73, 8.27, 14.8], [-0.27, 2.49, 14.86], [2.48, 11.67, 14.97], [1.9, 2.48, 15.04], [4.56, 4.04, 15.32], [4.38, 0.96, 15.37], [-1.37, 8.28, 15.45], [-1.15, 11.54, 15.68], [1.44, 9.92, 15.78], [-0.31, 6.17, 16.64], [2.28, 4.56, 16.73], [2.5, 7.82, 16.96], [-0.16, 2.48, 17.04], [2.75, 12.05, 17.09], [2.31, 0.96, 17.37], [4.83, 4.43, 17.45], [4.49, 0.95, 17.55], [-1.59, 7.83, 17.61], [-1.52, 11.71, 17.7], [1.75, 9.7, 17.78], [1.67, 2.87, 17.81], [1.53, 6.24, 17.92], [-2.34, 9.83, 18.01], [0.42, 11.22, 18.24], [0.3, 8.26, 18.41], [3.68, 2.97, 18.47], [3.89, 5.99, 18.59], [0.52, 4.49, 18.68], [4.71, 0.8, 19.63], [-1.75, 11.94, 19.73], [1.55, 2.31, 19.84], [1.85, 9.67, 19.9], [1.73, 6.72, 20.08], [-1.7, 8.11, 20.31], [0.61, 11.7, 20.4], [3.56, 2.41, 20.51], [0.39, 8.24, 20.53], [3.66, 6.23, 20.62], [-2.44, 10.11, 20.71], [0.74, 4.33, 20.76], [0.39, 0.86, 20.87], [2.91, 4.32, 20.94], [-0.6, 5.89, 21.23], [5.39, 2.8, 21.27], [-0.36, 10.12, 21.35], [2.94, 0.73, 21.58], [2.45, 11.76, 21.68], [0.7, 8.02, 22.54], [3.29, 6.4, 22.64], [3.52, 9.66, 22.86], [0.85, 4.32, 22.94], [0.67, 1.24, 22.99], [3.33, 2.81, 23.27], [-0.33, 6.27, 23.35], [-0.68, 2.8, 23.45], [-0.58, 9.67, 23.51], [2.58, 0.9, 23.6], [2.76, 11.54, 23.68], [2.68, 4.72, 23.71], [2.54, 8.08, 23.82], [-1.33, 11.67, 23.91], [4.51, 0.41, 24.14], [1.31, 10.11, 24.32], [4.69, 4.82, 24.37], [-1.28, 7.83, 24.49], [1.53, 6.33, 24.58], [-0.51, 2.65, 25.56], [2.37, 1.18, 25.65], [2.55, 4.16, 25.78], [2.86, 11.51, 25.79], [2.75, 8.52, 25.96], [-0.64, 9.94, 26.15], [4.68, 0.94, 26.32], [4.57, 4.2, 26.42], [1.44, 10.08, 26.39], [-1.48, 8.06, 26.48], [-1.39, 11.95, 26.48], [1.72, 6.11, 26.66], [1.49, 2.72, 26.97], [3.98, 6.09, 27.05], [0.39, 7.63, 27.13], [0.19, 4.55, 27.31], [0.67, 12.01, 27.27], [3.83, 2.63, 27.66], [0.36, 1.01, 27.56], [1.65, 9.82, 28.36], [-1.86, 8.28, 28.43], [-1.73, 11.42, 28.52], [1.94, 5.96, 28.77], [1.65, 3.14, 29.2], [4.47, 4.52, 29.74], [0.55, 8.25, 29.22], [0.39, 4.78, 29.5], [0.43, 11.56, 29.36], [3.55, 2.64, 29.81], [0.52, 0.37, 29.47], [3.73, 6.51, 29.41], [3.56, 9.78, 29.66], [2.47, 0.76, 30.02], [5.24, 1.53, 30.13], [2.38, 11.47, 30.24], [-0.57, 6.78, 30.17], [-0.52, 9.93, 30.29], [2.47, 7.96, 30.27], [0.67, 9.12, 52.69], [-0.87, 7.54, 52.72], [-0.87, 7.54, 50.5], [0.67, 9.12, 50.51], [0.67, 9.12, 48.26], [-0.87, 7.54, 48.26], [-0.87, 7.54, 45.99], [0.67, 9.12, 45.99], [0.67, 9.12, 43.71], [-0.87, 7.54, 43.71], [-0.87, 7.54, 41.44], [0.67, 9.12, 41.44], [0.67, 9.12, 39.16], [-0.87, 7.54, 39.16], [-0.88, 7.54, 36.9], [0.68, 9.12, 36.93], [0.68, 9.11, 34.64], [-0.87, 7.52, 34.63], [-0.84, 7.53, 32.33], [0.73, 9.08, 32.54], [3.76, 9.12, 52.69], [2.22, 7.54, 52.72], [2.22, 7.54, 50.5], [3.76, 9.12, 50.51], [3.76, 9.12, 48.26], [2.22, 7.54, 48.26], [2.22, 7.54, 45.99], [3.76, 9.12, 45.99], [3.76, 9.12, 43.71], [2.22, 7.54, 43.71], [2.22, 7.54, 41.44], [3.76, 9.12, 41.44], [3.76, 9.12, 39.16], [2.22, 7.54, 39.16], [2.22, 7.54, 36.89], [3.76, 9.12, 36.91], [3.77, 9.13, 34.62], [2.22, 7.53, 34.67], [2.23, 7.58, 32.35], [3.79, 9.17, 32.43], [0.67, 12.28, 52.69], [-0.87, 10.7, 52.72], [-0.87, 10.7, 50.5], [0.67, 12.28, 50.51], [0.67, 12.28, 48.26], [-0.87, 10.7, 48.26], [-0.87, 10.7, 45.99], [0.67, 12.28, 45.99], [0.67, 12.28, 43.71], [-0.87, 10.7, 43.71], [-0.87, 10.7, 41.44], [0.67, 12.28, 41.44], [0.67, 12.28, 39.16], [-0.87, 10.7, 39.16], [-0.87, 10.7, 36.89], [0.67, 12.29, 36.92], [0.68, 12.28, 34.62], [-0.87, 10.7, 34.66], [-0.82, 10.64, 32.36], [0.67, 12.27, 32.49], [-2.42, 12.28, 52.69], [2.22, 10.7, 52.72], [2.22, 10.7, 50.5], [-2.42, 12.28, 50.51], [-2.42, 12.28, 48.26], [2.22, 10.7, 48.26], [2.22, 10.7, 45.99], [-2.42, 12.28, 45.99], [-2.42, 12.28, 43.71], [2.22, 10.7, 43.71], [2.22, 10.7, 41.44], [-2.42, 12.28, 41.44], [-2.42, 12.28, 39.16], [2.22, 10.7, 39.16], [2.22, 10.7, 36.89], [-2.41, 12.29, 36.9], [-2.41, 12.28, 34.62], [2.24, 10.72, 34.65], [2.22, 10.74, 32.39], [-2.39, 12.33, 32.4], [3.76, 2.79, 52.69], [2.21, 1.21, 52.72], [2.21, 1.21, 50.5], [3.76, 2.79, 50.51], [3.76, 2.79, 48.26], [2.21, 1.21, 48.26], [2.21, 1.21, 45.99], [3.76, 2.79, 45.99], [3.76, 2.79, 43.71], [2.21, 1.21, 43.71], [2.21, 1.21, 41.44], [3.76, 2.79, 41.44], [3.76, 2.79, 39.16], [2.21, 1.21, 39.16], [2.2, 1.2, 36.9], [3.75, 2.79, 36.88], [3.74, 2.78, 34.7], [2.22, 1.23, 34.62], [2.21, 1.14, 32.35], [3.67, 2.8, 32.03], [0.67, 2.79, 52.69], [5.3, 1.21, 52.72], [5.3, 1.21, 50.5], [0.67, 2.79, 50.51], [0.67, 2.79, 48.26], [5.3, 1.21, 48.26], [5.3, 1.21, 45.99], [0.67, 2.79, 45.99], [0.67, 2.79, 43.71], [5.3, 1.21, 43.71], [5.3, 1.21, 41.44], [0.67, 2.79, 41.44], [0.67, 2.79, 39.16], [5.3, 1.21, 39.16], [5.31, 1.2, 36.9], [0.67, 2.8, 36.91], [0.65, 2.78, 34.61], [5.28, 1.23, 34.62], [5.3, 1.21, 32.3], [0.63, 2.82, 32.44], [3.76, 5.95, 52.69], [2.21, 4.37, 52.72], [2.22, 4.37, 50.5], [3.76, 5.96, 50.51], [3.76, 5.96, 48.26], [2.21, 4.37, 48.26], [2.21, 4.37, 45.99], [3.76, 5.96, 45.99], [3.76, 5.96, 43.71], [2.21, 4.37, 43.71], [2.21, 4.37, 41.44], [3.76, 5.96, 41.44], [3.76, 5.96, 39.16], [2.21, 4.37, 39.16], [2.21, 4.38, 36.9], [3.76, 5.95, 36.91], [3.75, 5.98, 34.62], [2.22, 4.36, 34.61], [2.16, 4.38, 32.46], [3.74, 5.97, 32.4], [0.67, 5.95, 52.69], [-0.87, 4.37, 52.72], [-0.87, 4.37, 50.5], [0.67, 5.96, 50.51], [0.67, 5.96, 48.26], [-0.87, 4.37, 48.26], [-0.87, 4.37, 45.99], [0.67, 5.96, 45.99], [0.67, 5.96, 43.71], [-0.87, 4.37, 43.71], [-0.87, 4.37, 41.44], [0.67, 5.96, 41.44], [0.67, 5.96, 39.16], [-0.87, 4.37, 39.16], [-0.88, 4.38, 36.9], [0.67, 5.94, 36.89], [0.67, 5.97, 34.64], [-0.91, 4.36, 34.59], [-0.91, 4.39, 32.39], [0.68, 5.89, 32.41]], "largest_force_eV_per_A": 0.027}, "notes_on_the_results": {"warnings": ["The slab of In₄Sn₃O₁₂ carries a field, by which its levels are put 0.27 eV lower at the interface than in its middle. The values are less sure for that.", "The slab of ScN carries a field, by which its levels are put 0.15 eV higher at the interface than in its middle. The values are less sure for that.", "In r²SCAN's narrower gaps the two crystals' bands overlap, so charge that passes between them may make the offsets too small."]}, "run_times": ["structure search with the learned potential PET-MAD and D3 (312 atoms): 1,465 s on 16 vCPUs (AMD EPYC).", "r²SCAN+rVV10 potentials and edges of a bulk crystal in our DFT code, 2 runs (2 to 38 atoms): 3 to 14 s each on 16 vCPUs (AMD EPYC).", "HSE06 band edges of a bulk crystal in our DFT code (38 atoms): 17 s on 60 vCPUs (AMD EPYC).", "HSE06 band edges of a bulk crystal in our DFT code (2 atoms): 4 s on 16 vCPUs (AMD EPYC).", "r²SCAN+rVV10 relaxation of a slab in our DFT code, 2 runs (312 atoms): 758 to 761 s each on 60 vCPUs (Intel Xeon).", "r²SCAN+rVV10 single point of a slab in our DFT code, 2 runs (312 atoms): 295 to 304 s each on 60 vCPUs (Intel Xeon).", "r²SCAN+rVV10 relaxation of a slab in our DFT code, 3 runs (152 to 160 atoms): 189 to 463 s each on 16 vCPUs (AMD EPYC, Intel Xeon).", "r²SCAN+rVV10 single point of a slab in our DFT code, 3 runs (152 to 160 atoms): 113 to 117 s each on 16 vCPUs (AMD EPYC, Intel Xeon)."]}